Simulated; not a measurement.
{"formula": "Ac2Br5", "space_group": "P2_1/m", "property": "Bader charges", "method": {"name": "r²SCAN+rVV10, with Bader's analysis of the density", "program": "our DFT code", "known_error": "In our tests on over 100 crystals, our DFT code's and VASP's mean charges of an element differed by 0.01 e in the median, and by about 0.3 e at most, in perchlorates, where our DFT code's match a calculation with all the electrons."}, "notes": ["A Bader charge is not an oxidation state: in a salt it's usually smaller, and in an alloy it also counts how the atoms share the space.", "Our own script averages the atoms' charges, and gives any maximum of the density on a bond between two like atoms of a non-metal or metalloid to those atoms.", "The values leave out spin–orbit coupling.", "The remaining notes are on the crystal's structure and ground state.", "r²SCAN+rVV10 can choose the wrong magnetic order, or give one to a crystal that really has none."], "caution": "The crystal's structure or ground state is in some doubt; see the notes after the results.", "values": {"mean_charges_e": {"Ac": 1.87, "Br": -0.75}, "mean_basin_volumes_Å3": {"Ac": 27.5, "Br": 36.6}}, "structure": {"cell": {"a": 7.958, "b": 4.457, "c": 13.668, "beta": 92.27}, "sites": [["Ac", "2e", 0.0702, 0.25, 0.3382], ["Ac", "2e", 0.5708, 0.25, 0.8365], ["Br", "2e", 0.1528, 0.25, 0.1148], ["Br", "2e", 0.183, 0.25, 0.7325], ["Br", "2e", 0.4597, 0.25, 0.3264], ["Br", "2e", 0.6502, 0.25, 0.0693], ["Br", "2e", 0.8094, 0.25, 0.5102]], "relaxed_in": "r²SCAN+rVV10", "starting_structure": "a guess, made by putting other elements into another crystal's structure, and relaxing or resizing it with learned potentials"}, "ground_state": {"method": "r²SCAN+rVV10", "program": "our DFT code", "energy_above_hull_meV_per_atom": 39, "magnetic_order": "ferromagnetic", "kind_of_order_is_decided_in_this_method": false}, "notes_on_the_results": {"notes": ["The remaining notes are on the crystal's structure and ground state.", "The magnetic order is undecided, since a rougher run with opposed spins, which are slight within the atomic spheres, ended near or below parallel spins and wasn't followed up.", "Where a spin is spread over several atoms, as here, the gap in r²SCAN+rVV10 was typically about half of HSE06's in our tests."]}, "run_times": {"this_property": ["Our DFT code, r²SCAN+rVV10 single point with Bader charges (14 atoms, 100 k-points, spin-polarised): 80 s on 16 vCPUs (Intel Xeon)."]}}